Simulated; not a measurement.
{"series": "Local modes of C_O–Ge_Ga in β-Ga₂O₃, by charge", "what_changes": "the charge", "about": "These values are gathered from the members' own records, and the series may have further members that aren't given here. A pair of members is compared in the methods that have both. The methods disagree on it if two put it in opposite orders, each by more than any stated margin, and it's otherwise too close to tell if one is within that margin. Signs are counted likewise. A percentage is null where the mean size is within the margin. Agreement between methods doesn't show that they're right.", "quantities": [{"quantity": "the harmonic wavenumber of the highest local vibrational mode of the defect's light atoms and their neighbours, in cm⁻¹", "methods_and_checks": ["Plane-wave PAW DFT in VASP, by finite displacements, in cells of 64 to 224 sites. Each method relaxes the defect itself, on one fixed lattice. A mode counts as local only outside the host's phonon bands, so a defect with none may still vibrate faster than one whose mode lies in a gap between them. Another method's value is for the mode that is highest in r²SCAN, though it may not be that method's own highest. It's r²SCAN's value times their ratio, which may be from a smaller cell or fewer k-points. A small v is a vacancy. For modes of heavier atoms, r²SCAN passed a check against 45 measured lines in semiconductors, with none in an oxide. It found no mode for one. Its harmonic values of the rest were 2.0% off on average and 9% at worst, and its changes between defects in one host were 8% off, with the right sign in 269 of the 270 that were over 3%. HSE06 was about 2% off, and PBEsol and RPBE 3 to 4% too low."], "members": [{"member": "-1", "note": "In r²SCAN it lies 18% above the host's phonon bands. The light atom with the largest share is C (89%), which is nearest to Ge at 1.81 Å and Ga at 1.95 Å.", "r²SCAN": 955.0, "HSE06": 955.0, "PBEsol": 926.0, "RPBE": 950.0}, {"member": "0", "note": "In r²SCAN it lies 12% above the host's phonon bands. The light atom with the largest share is C (90%), which is nearest to Ge at 1.83 Å and Ga at 1.89 Å.", "r²SCAN": 907.0, "HSE06": 912.0, "PBEsol": 885.0, "RPBE": 900.0}], "agreement": {"margin": 10.0, "all methods": {"on_each_member's_sign": {"agree": 2, "disagree": 0}, "on_each_pair's_order": {"agree": 1, "disagree": 0}}, "HSE06 against r²SCAN": {"on_each_member's_sign": {"agree": 2, "disagree": 0}, "on_each_pair's_order": {"agree": 1, "disagree": 0}, "mean_difference": 2.5, "mean_absolute_difference_as_percent_of_the_mean_size": 0.3, "mean_absolute_difference_in_changes_between_members_as_percent_of_their_mean_size": 10.4}, "PBEsol against r²SCAN": {"on_each_member's_sign": {"agree": 2, "disagree": 0}, "on_each_pair's_order": {"agree": 1, "disagree": 0}, "mean_difference": -25.5, "mean_absolute_difference_as_percent_of_the_mean_size": 2.7, "mean_absolute_difference_in_changes_between_members_as_percent_of_their_mean_size": 14.6}, "RPBE against r²SCAN": {"on_each_member's_sign": {"agree": 2, "disagree": 0}, "on_each_pair's_order": {"agree": 1, "disagree": 0}, "mean_difference": -6.0, "mean_absolute_difference_as_percent_of_the_mean_size": 0.6, "mean_absolute_difference_in_changes_between_members_as_percent_of_their_mean_size": 4.2}}}]}